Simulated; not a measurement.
{"subject": "a clean grain boundary", "material": "TaN (WC type)", "boundary": "(22-41) twin boundary", "method": "Plane-wave PAW DFT in our DFT code, at 0 K, without vibrations or spin–orbit coupling. The cell is a periodic bicrystal of 68 atoms, with two equivalent boundaries about 12 Å apart. r²SCAN relaxed its atoms (to 0.01 eV/Å, from a shaken start in place of the program's test for saddles) and its third vector, with the other two held at r²SCAN's bulk lattice. The boundary's energy is the bicrystal's excess over the perfect crystal, on the same k-points in the plane. The work of separation is the energy to part one boundary into two faces in the same repeat, so it has no plastic work and no larger reconstruction. The faces are as the cut leaves them, and may keep part of the boundary. r²SCAN relaxed the faces on a coarser mesh, and their energy is on the bicrystal's. The values in PBEsol and RPBE are single points on r²SCAN's structures, scaled evenly to each method's own bulk volume. The bicrystal's mesh has 112 k-points, a Gaussian smearing of 0.15 eV is extrapolated to none, and the smooth cutoff's middle is 510 eV in r²SCAN, 480 eV in PBEsol and 480 eV in RPBE. The search for lower electronic states was on for these energies.", "search": "Potentials only proposed the structures. 1,417 trials, many with annealing, varied the grains' slide and the boundary's number of atoms, in repeats of up to 2 coincidence cells, at the crystal's own composition. Most ran on the learned potential NEP89, and the learned potential PET-MAD ranked the best. The first two searches, which were independent, ended on the same energy. r²SCAN relaxed 4 candidates, and this is the lowest that ended soundly, or the simplest within 0.003 J/m² plus 0.7% of it. The cut is the weakest that the potential found among 47 flat and wavy ones.", "lab_check": "Our energies of conducting compounds' boundaries have no lab check, as we found no usable measurement.", "our_tests": "These are of samples from all our crystals. Of 62 boundaries searched again, about three times as long and from other seeds, 4 fell by 3 to 5% in energy and no other by over 1%. In 30, grains 1.7 times as thick changed the energy by 1.3% on average (at most 6.5%), and the excess volume by 0.03 Å (10% of its mean). Relaxing 13 again, with no symmetry and the program's own tolerances and test for saddles, left 12 within 0.5%, while one grain of the other transformed. On six, VASP's r²SCAN was within 3% of our DFT code's in the work of separation, and in the energy within 4%, or 0.003 J/m² for a twin of 0.02.", "doubts": ["Its work of separation is an upper bound, as a larger repeat or a further search may find a weaker cut."], "geometry": {"relation": "The upper grain is the lower one turned by 180° about the boundary's normal.", "disorientation_deg": 66, "lower_grain's_directions": {"x": "[1-100]", "y": "[1 1 -2 -12]"}, "r²SCAN_lattice_constants_A": [2.937, 2.937, 2.885], "in_series": ["twins by 180° on planes through [1-100], at 151° (twice the plane's angle to (0001))", "twins by 180° about the boundary's normal"]}, "boundary_energy_J_m2": {"r²SCAN": 3.107, "PBEsol": 3.079, "RPBE": 2.682}, "work_of_separation_J_m2": {"r²SCAN": 3.74, "PBEsol": 3.99, "RPBE": 3.01}, "agreement": "The methods agree on the sign of the boundary's energy, and span 14% of r²SCAN's value. The methods agree on the sign of the work of separation, and span 26% of r²SCAN's value.", "r²SCAN_plain_faces": {"about": "r²SCAN relaxed the perfect crystal's slab, 14 Å thick or more and in its smallest repeat, at the flat cut on this plane that the potential found weakest. Where the grains' planes differ, it's the mean of their two slabs. The work to those faces is the work of that cleaving less the boundary's energy.", "work_of_cleaving_the_perfect_crystal_J_m2": 6.84, "work_of_separation_to_those_faces_J_m2": 3.73}, "r²SCAN_form": {"about": "A bond joins unlike atoms within 2.78 Å, so any between like atoms go uncounted. An atom is disturbed if its nearest shells, of twelve or more atoms, lie, as a root mean square, over a tenth of the shortest bond from their places in either grain. A hole's radius is the distance from its middle to the nearest nucleus. Counts are for one boundary.", "excess_volume_A3_per_A2": 0.35, "repeat_in_coincidence_cells": 1, "repeat's_area_A2": 30.3, "the_boundary's_plane_is": "no mirror or glide plane", "disturbed_atoms_per_nm2": 52.8, "net_bonds_missing_per_nm2": 16.5, "bonds_cut_in_separation_per_nm2": 13.2, "shortest_distances_A": {"bicrystal": {"N–N": 2.59, "N–Ta": 2.03, "Ta–Ta": 2.71}, "bulk": {"N–N": 2.88, "N–Ta": 2.23, "Ta–Ta": 2.88}}, "roomiest_hole's_radius_A": {"bicrystal": 2.12, "bulk": 1.84}}, "r²SCAN_sites": {"about": "The 12 most disturbed of the boundary's unlike sites, and then the bulk's.", "columns": ["element", "height_over_the_boundary_A", "in_each_repeat", "bonds", "shortest_bond_A", "mean_bond_A", "voronoi_volume_A3", "bader_charge_e"], "rows": [["Ta", -0.47, 1, 4, 2.03, 2.21, 13.3, 1.31], ["N", -0.93, 1, 5, 2.11, 2.2, 11.5, -1.64], ["Ta", -1.17, 1, 5, 2.07, 2.16, 11.4, 1.84], ["N", 1.19, 1, 5, 2.03, 2.1, 10.1, -1.67], ["N", -1.47, 1, 6, 2.13, 2.28, 11.5, -1.67], ["N", 0.29, 1, 4, 2.07, 2.14, 12.6, -1.6], ["Ta", 0.7, 1, 5, 2.09, 2.23, 11.7, 1.24], ["Ta", 1.08, 1, 6, 2.17, 2.28, 12.2, 1.81], ["Ta", -1.94, 1, 5, 2.13, 2.19, 11.5, 1.53], ["N", 1.72, 1, 5, 2.15, 2.19, 11.9, -1.63], ["N", 2.39, 1, 6, 2.17, 2.24, 10.9, -1.65], ["N", -2.26, 1, 6, 2.14, 2.23, 11.0, -1.67], ["Ta", "bulk", null, 6, 2.23, 2.23, 10.8, 1.66], ["N", "bulk", null, 6, 2.23, 2.23, 10.8, -1.66]]}, "r²SCAN_other_forms": [{"repeat_in_coincidence_cells": 1, "boundary_energy_J_m2": 3.25, "excess_volume_A3_per_A2": 0.56}, {"repeat_in_coincidence_cells": 1, "boundary_energy_J_m2": 3.303, "excess_volume_A3_per_A2": 0.95}], "r²SCAN_structure": {"about": "The relaxed bicrystal, in Cartesian Å. One boundary lies at z = 12.45, and the other at about 0.", "cell": [[5.086, 0.0, 0.0], [-2.543, 5.953, 0.0], [0.0, 0.0, 24.892]], "atoms": ["N 3.57 3.51 0.29", "Ta 0.14 2.21 0.70", "Ta 2.69 5.33 1.08", "N 3.67 0.89 1.19", "N 1.08 3.92 1.72", "Ta 2.73 2.58 2.04", "N 1.06 1.12 2.39", "Ta 0.21 5.69 2.68", "N -1.49 4.34 3.05", "Ta 0.21 2.92 3.46", "N 3.59 1.51 3.81", "Ta 0.21 0.12 4.12", "N 1.05 4.69 4.49", "Ta 2.75 3.28 4.86", "N 1.05 1.87 5.22", "Ta 2.75 0.48 5.56", "N -1.49 5.04 5.92", "Ta 0.21 3.64 6.28", "N 3.60 2.24 6.64", "Ta 0.21 0.85 6.99", "N 1.06 5.40 7.34", "Ta 2.75 4.00 7.69", "N 1.05 2.60 8.07", "Ta 2.75 1.21 8.41", "N -1.49 5.79 8.75", "Ta 0.22 4.36 9.13", "N 3.59 2.96 9.52", "Ta 0.23 1.60 9.87", "N 3.59 0.18 10.19", "Ta 2.73 4.77 10.50", "N 1.18 3.37 10.97", "Ta 2.73 1.81 11.28", "N 1.05 0.56 11.51", "Ta 0.04 4.95 11.97", "N -1.02 2.44 12.74", "Ta 2.41 3.74 13.15", "Ta -0.14 0.62 13.53", "N -1.13 5.06 13.63", "N 1.47 2.04 14.16", "Ta -0.19 3.37 14.48", "N 1.49 4.83 14.84", "Ta 2.33 0.26 15.12", "N 4.03 1.61 15.49", "Ta 2.33 3.03 15.90", "N -1.05 4.44 16.26", "Ta 2.34 5.84 16.56", "N 1.49 1.27 16.94", "Ta -0.21 2.67 17.31", "N 1.49 4.08 17.67", "Ta -0.21 5.47 18.00", "N 4.03 0.91 18.37", "Ta 2.34 2.31 18.73", "N -1.06 3.71 19.09", "Ta 2.33 5.11 19.43", "N 1.49 0.55 19.79", "Ta -0.21 1.95 20.14", "N 1.49 3.35 20.52", "Ta -0.21 4.74 20.86", "N 4.03 0.17 21.20", "Ta 2.33 1.59 21.58", "N -1.05 2.99 21.97", "Ta 2.31 4.36 22.31", "N -1.05 5.78 22.63", "Ta -0.18 1.19 22.95", "N 1.36 2.58 23.42", "Ta -0.19 4.14 23.72", "N 1.49 5.39 23.96", "Ta 2.51 1.00 24.42"]}, "notes_on_the_results": {"doubts": ["In r²SCAN, PBEsol and RPBE the cleaved cell is spin-polarised."]}, "run_times": ["search for the boundary's low forms, on the learned potential NEP89 (in LAMMPS) and the learned potential PET-MAD, 2 runs: 766 to 992 s each on 16 vCPUs (AMD EPYC).", "r²SCAN relaxation of the bulk, in our DFT code (2 atoms): 33 s on 16 vCPUs (AMD EPYC).", "r²SCAN relaxation of one form of the boundary, with single points of it and of the perfect crystal, in our DFT code, 3 runs (68 to 72 atoms): 453 to 954 s each on 16 vCPUs (AMD EPYC).", "r²SCAN relaxation of one form of the boundary, with single points of it and of the perfect crystal, in our DFT code (136 atoms): 603 s on 32 vCPUs (AMD EPYC).", "r²SCAN single points of the bicrystal and the perfect crystal, in our DFT code, 2 runs (68 atoms): 1,242 to 4,670 s each on 16 vCPUs (AMD EPYC, Intel Xeon).", "search for the weakest cut, on the learned potential PET-MAD (68 atoms): 51 s on 16 vCPUs (Intel Xeon).", "r²SCAN relaxation and single point of the cleaved cell, in our DFT code, in which at least one calculation stopped for want of memory (68 atoms): 5,264 s on 16 vCPUs (AMD EPYC).", "r²SCAN relaxation and single point of the cleaved cell, in our DFT code (68 atoms): 7,000 s on 32 vCPUs (Intel Xeon).", "PBEsol relaxation of the bulk, in our DFT code (2 atoms): 27 s on 16 vCPUs (AMD EPYC).", "PBEsol single points of the bicrystal and the perfect crystal, in our DFT code (68 atoms): 484 s on 16 vCPUs (AMD EPYC).", "PBEsol single point of the cleaved cell, in our DFT code (68 atoms): 1,668 s on 16 vCPUs (AMD EPYC).", "RPBE relaxation of the bulk, in our DFT code (2 atoms): 26 s on 16 vCPUs (AMD EPYC).", "RPBE single points of the bicrystal and the perfect crystal, in our DFT code (68 atoms): 1,739 s on 16 vCPUs (Intel Xeon).", "RPBE single point of the cleaved cell, in our DFT code, in which at least one calculation stopped for want of memory (68 atoms): 3,155 s on 16 vCPUs (Intel Xeon).", "RPBE single point of the cleaved cell, in our DFT code (68 atoms): 843 s on 32 vCPUs (AMD EPYC 9755).", "r²SCAN single points of the bicrystal and the perfect crystal, in our DFT code, in which at least one calculation stopped for want of memory: 1,218 s on 16 vCPUs (AMD EPYC).", "r²SCAN single points of the bicrystal and the perfect crystal, in our DFT code (72 atoms): 1,554 s on 32 vCPUs (AMD EPYC).", "search for the perfect crystal's weakest flat cut, on the learned potential PET-MAD (40 atoms): 28 s on 8 vCPUs (AMD EPYC).", "r²SCAN relaxation and single point of the cleaved cell, in our DFT code (40 atoms): 3,594 s on 16 vCPUs (Intel Xeon)."]}